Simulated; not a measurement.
{"series": "Wet etching by OH⁻, with 3 further water molecules: Si–Br, with H or SiH₃ on the centre", "what_changes": "the number of SiH₃ groups on the centre", "about": "These values are gathered from the members' own records, and the series may have further members that aren't given here. A pair of members is compared in the methods that have both. The methods disagree on it if two put it in opposite orders, each by more than any stated margin, and it's otherwise too close to tell if one is within that margin. Signs are counted likewise. A percentage is null where the mean size is within the margin. Agreement between methods doesn't show that they're right.", "quantities": [{"quantity": "the free-energy barrier at 25 °C, in kJ/mol, as the largest rise from the separate reactants, their complex or an intermediate", "methods_and_checks": ["Each cluster is a free molecule, whose name gives the bond that breaks after a dash, or as atoms 1 and 2 of its SMILES, and one step's rate isn't a film's etch rate. The functionals' values are def2-TZVPD single points by PySCF 2.15.1, in SMD water unless another continuum is named, on B3LYP-D4's structures, which a learned potential proposed, and with B3LYP-D4's vibrations. Any CCSD(T) is Psi4 1.11's DLPNO, with MP2's correction to the basis limit and ωB97M-V's solvation. The separate reactants are the cluster alone, and the etchant with its waters, each at 1 mol/L but for water, which is pure. Every method's barrier is along the path whose top is the lowest found by ωB97M-V, though it may start from a minimum beside that path, and every method's highest free energy is on that same path, which needn't be the lowest by the other methods. These calculations missed their check against measurements. ωB97M-V's barriers are 13 kJ/mol (17%) off on average for molecules in water, and order 49 of 53 clearly different pairs rightly, but its differences are about as far off as the measured ones are large. Against films' etch rates it's 27 kJ/mol (30%) off for Si, Ge and their compounds, and 44 (54%) too low for metals' oxides. It orders only 24 of 35 clear pairs of films rightly, and wrongly makes nitride faster than silica in dilute HF, and Ge slower than Si in H₂O₂.", "Water's own path also runs in such a bath, so a barrier above water's doesn't mean that this etchant slows the step."], "members": [{"member": "SiH₃–Br", "note": "Direct. Its record lists a doubt.", "ωB97M-V": 29.8, "PBE0-D3(BJ)": 31.4, "r²SCAN-D4": 29.1, "LC-ωPBE-D3(BJ)": 31.1, "CCSD(T)": 31.8, "ωB97M-V in C-PCM": 33.2}, {"member": "SiH₂(SiH₃)–Br", "note": "Direct. Its record lists a doubt.", "ωB97M-V": 31.1, "PBE0-D3(BJ)": 33.5, "r²SCAN-D4": 30.5, "LC-ωPBE-D3(BJ)": 32.5, "CCSD(T)": 33.9, "ωB97M-V in C-PCM": 35.9}, {"member": "SiH(SiH₃)₂–Br", "note": "Direct. Its record lists a doubt.", "ωB97M-V": 34.5, "PBE0-D3(BJ)": 38.0, "r²SCAN-D4": 35.3, "LC-ωPBE-D3(BJ)": 37.5, "ωB97M-V in C-PCM": 37.5}, {"member": "Si(SiH₃)₃–Br", "note": "Direct. Its record lists a doubt.", "ωB97M-V": 30.7, "PBE0-D3(BJ)": 34.9, "r²SCAN-D4": 31.8, "LC-ωPBE-D3(BJ)": 34.2, "CCSD(T)": 35.5, "ωB97M-V in C-PCM": 36.5}], "agreement": {"margin": 4.0, "all methods": {"on_each_member's_sign": {"agree": 4, "disagree": 0}, "on_each_pair's_order": {"agree": 1, "disagree": 0, "too_close_to_tell": 5}}, "PBE0-D3(BJ) against ωB97M-V": {"on_each_member's_sign": {"agree": 4, "disagree": 0}, "on_each_pair's_order": {"agree": 1, "disagree": 0, "too_close_to_tell": 5}, "mean_difference": 2.92, "mean_absolute_difference_as_percent_of_the_mean_size": 9.3, "mean_absolute_difference_in_changes_between_members_as_percent_of_their_mean_size": null}, "r²SCAN-D4 against ωB97M-V": {"on_each_member's_sign": {"agree": 4, "disagree": 0}, "on_each_pair's_order": {"agree": 1, "disagree": 0, "too_close_to_tell": 5}, "mean_difference": 0.15, "mean_absolute_difference_as_percent_of_the_mean_size": 2.5, "mean_absolute_difference_in_changes_between_members_as_percent_of_their_mean_size": null}, "LC-ωPBE-D3(BJ) against ωB97M-V": {"on_each_member's_sign": {"agree": 4, "disagree": 0}, "on_each_pair's_order": {"agree": 1, "disagree": 0, "too_close_to_tell": 5}, "mean_difference": 2.3, "mean_absolute_difference_as_percent_of_the_mean_size": 7.3, "mean_absolute_difference_in_changes_between_members_as_percent_of_their_mean_size": null}, "ωB97M-V in C-PCM against ωB97M-V": {"on_each_member's_sign": {"agree": 4, "disagree": 0}, "on_each_pair's_order": {"agree": 1, "disagree": 0, "too_close_to_tell": 5}, "mean_difference": 4.25, "mean_absolute_difference_as_percent_of_the_mean_size": 13.5, "mean_absolute_difference_in_changes_between_members_as_percent_of_their_mean_size": null}, "CCSD(T) against ωB97M-V": {"on_each_member's_sign": {"agree": 3, "disagree": 0}, "on_each_pair's_order": {"agree": 0, "disagree": 0, "too_close_to_tell": 3}, "mean_difference": 3.2, "mean_absolute_difference_as_percent_of_the_mean_size": 10.5, "mean_absolute_difference_in_changes_between_members_as_percent_of_their_mean_size": null}}}, {"quantity": "the path's highest free energy above the separate reactants at 25 °C, in kJ/mol", "methods_and_checks": ["Each cluster is a free molecule, whose name gives the bond that breaks after a dash, or as atoms 1 and 2 of its SMILES, and one step's rate isn't a film's etch rate. The functionals' values are def2-TZVPD single points by PySCF 2.15.1, in SMD water unless another continuum is named, on B3LYP-D4's structures, which a learned potential proposed, and with B3LYP-D4's vibrations. Any CCSD(T) is Psi4 1.11's DLPNO, with MP2's correction to the basis limit and ωB97M-V's solvation. The separate reactants are the cluster alone, and the etchant with its waters, each at 1 mol/L but for water, which is pure. Every method's barrier is along the path whose top is the lowest found by ωB97M-V, though it may start from a minimum beside that path, and every method's highest free energy is on that same path, which needn't be the lowest by the other methods. These calculations missed their check against measurements. ωB97M-V's barriers are 13 kJ/mol (17%) off on average for molecules in water, and order 49 of 53 clearly different pairs rightly, but its differences are about as far off as the measured ones are large. Against films' etch rates it's 27 kJ/mol (30%) off for Si, Ge and their compounds, and 44 (54%) too low for metals' oxides. It orders only 24 of 35 clear pairs of films rightly, and wrongly makes nitride faster than silica in dilute HF, and Ge slower than Si in H₂O₂.", "Water's own path also runs in such a bath, so a barrier above water's doesn't mean that this etchant slows the step."], "members": [{"member": "SiH₃–Br", "ωB97M-V": 29.8, "PBE0-D3(BJ)": 31.4, "r²SCAN-D4": 29.1, "LC-ωPBE-D3(BJ)": 31.1, "CCSD(T)": 31.8, "ωB97M-V in C-PCM": 33.2}, {"member": "SiH₂(SiH₃)–Br", "ωB97M-V": 31.1, "PBE0-D3(BJ)": 33.5, "r²SCAN-D4": 30.5, "LC-ωPBE-D3(BJ)": 32.5, "CCSD(T)": 33.9, "ωB97M-V in C-PCM": 35.9}, {"member": "SiH(SiH₃)₂–Br", "ωB97M-V": 34.5, "PBE0-D3(BJ)": 38.0, "r²SCAN-D4": 35.3, "LC-ωPBE-D3(BJ)": 37.5, "ωB97M-V in C-PCM": 37.5}, {"member": "Si(SiH₃)₃–Br", "ωB97M-V": 30.7, "PBE0-D3(BJ)": 34.9, "r²SCAN-D4": 31.8, "LC-ωPBE-D3(BJ)": 34.2, "CCSD(T)": 35.5, "ωB97M-V in C-PCM": 36.5}], "agreement": {"margin": 4.0, "all methods": {"on_each_member's_sign": {"agree": 4, "disagree": 0}, "on_each_pair's_order": {"agree": 1, "disagree": 0, "too_close_to_tell": 5}}, "PBE0-D3(BJ) against ωB97M-V": {"on_each_member's_sign": {"agree": 4, "disagree": 0}, "on_each_pair's_order": {"agree": 1, "disagree": 0, "too_close_to_tell": 5}, "mean_difference": 2.92, "mean_absolute_difference_as_percent_of_the_mean_size": 9.3, "mean_absolute_difference_in_changes_between_members_as_percent_of_their_mean_size": null}, "r²SCAN-D4 against ωB97M-V": {"on_each_member's_sign": {"agree": 4, "disagree": 0}, "on_each_pair's_order": {"agree": 1, "disagree": 0, "too_close_to_tell": 5}, "mean_difference": 0.15, "mean_absolute_difference_as_percent_of_the_mean_size": 2.5, "mean_absolute_difference_in_changes_between_members_as_percent_of_their_mean_size": null}, "LC-ωPBE-D3(BJ) against ωB97M-V": {"on_each_member's_sign": {"agree": 4, "disagree": 0}, "on_each_pair's_order": {"agree": 1, "disagree": 0, "too_close_to_tell": 5}, "mean_difference": 2.3, "mean_absolute_difference_as_percent_of_the_mean_size": 7.3, "mean_absolute_difference_in_changes_between_members_as_percent_of_their_mean_size": null}, "ωB97M-V in C-PCM against ωB97M-V": {"on_each_member's_sign": {"agree": 4, "disagree": 0}, "on_each_pair's_order": {"agree": 1, "disagree": 0, "too_close_to_tell": 5}, "mean_difference": 4.25, "mean_absolute_difference_as_percent_of_the_mean_size": 13.5, "mean_absolute_difference_in_changes_between_members_as_percent_of_their_mean_size": null}, "CCSD(T) against ωB97M-V": {"on_each_member's_sign": {"agree": 3, "disagree": 0}, "on_each_pair's_order": {"agree": 0, "disagree": 0, "too_close_to_tell": 3}, "mean_difference": 3.2, "mean_absolute_difference_as_percent_of_the_mean_size": 10.5, "mean_absolute_difference_in_changes_between_members_as_percent_of_their_mean_size": null}}}]}